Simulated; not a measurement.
{"series": "The wires of Nb3Al (A15) along [100]", "what_changes": "the diameter, and with it the cross-section's shape and any surplus element", "about": "These values are gathered from the members' own records, and the series may have further members that aren't given here. A pair of members is compared in the methods that have both. The methods disagree on it if two put it in opposite orders, each by more than any stated margin, and it's otherwise too close to tell if one is within that margin. Signs are counted likewise. A percentage is null where the mean size is within the margin. Agreement between methods doesn't show that they're right.", "quantities": [{"quantity": "the ballistic conductance per area along [100], in 1/(fΩ m²)", "methods_and_checks": [{"for": ["0.42 nm, of AlNb3", "0.59 nm, of Al2Nb6"], "about": "Plane-wave DFT in VASP, for perfect, free-standing cuts through the crystal, relaxed in r²SCAN in their shortest repeat, and scaled to each other method's lattice. PBEsol+SOC has spin–orbit coupling. Sizes are nominal. The ballistic conductance counts the open channels at 300 K, and isn't a resistivity. It hasn't been checked against measurements."}, {"for": ["0.83 nm, of Al4Nb12", "1.02 nm, of Al6Nb18"], "about": "Plane-wave DFT in VASP, for perfect, free-standing cuts through the crystal, relaxed in r²SCAN in their shortest repeat, and scaled to each other method's lattice. Sizes are nominal. The ballistic conductance counts the open channels at 300 K, and isn't a resistivity. It hasn't been checked against measurements."}], "members": [{"member": "0.42 nm, of AlNb3", "note": "In r²SCAN, PBEsol, RPBE and PBEsol+SOC it has a gap, so only thermal carriers conduct, and their number is very unsure, as these functionals usually underestimate gaps. The work function is then counted from within that gap. In r²SCAN two starts ended in different states of the spins. ", "r²SCAN": 0.0005, "PBEsol": 0.0006, "RPBE": 0.0009, "PBEsol+SOC": 0.0007}, {"member": "0.59 nm, of Al2Nb6", "note": "It has moments in r²SCAN, unlike the bulk in these runs. r²SCAN tends to overestimate a metal's moments, so they may be too large or spurious. The methods differ by over half on the largest moment, which is part of their spread. PBEsol's state has some spin, which PBEsol+SOC leaves out, so their difference needn't have the size, or even the sign, of spin–orbit coupling's own effect. In r²SCAN two starts ended in different states of the spins. ", "r²SCAN": 0.854, "PBEsol": 1.28, "RPBE": 0.999, "PBEsol+SOC": 1.3}, {"member": "0.83 nm, of Al4Nb12", "note": "In RPBE the structure from r²SCAN's first relaxation is over 10 meV lower than this one, and has a conductance that differs by over a tenth. So any agreement between the methods rests on this structure. It has moments in r²SCAN, unlike the bulk in these runs. r²SCAN tends to overestimate a metal's moments, so they may be too large or spurious. In r²SCAN two starts ended in different states of the spins, and this is the lowest that we found. In r²SCAN, PBEsol and RPBE the conductance changes by over half within 0.1 eV of the chemical potential, so a small error in the levels would move it much.", "r²SCAN": 0.191, "PBEsol": 0.401, "RPBE": 0.29}, {"member": "1.02 nm, of Al6Nb18", "note": "It has moments in r²SCAN, unlike the bulk in these runs. r²SCAN tends to overestimate a metal's moments, so they may be too large or spurious.", "r²SCAN": 0.288, "PBEsol": 0.407, "RPBE": 0.36}], "agreement": {"margin": 0.03, "all methods": {"on_each_member's_sign": {"agree": 3, "disagree": 0, "too_close_to_tell": 1}, "on_each_pair's_order": {"agree": 5, "disagree": 0, "too_close_to_tell": 1}}, "PBEsol against r²SCAN": {"on_each_member's_sign": {"agree": 3, "disagree": 0, "too_close_to_tell": 1}, "on_each_pair's_order": {"agree": 5, "disagree": 0, "too_close_to_tell": 1}, "mean_difference": 0.189, "mean_absolute_difference_as_percent_of_the_mean_size": 56.6, "mean_absolute_difference_in_changes_between_members_as_percent_of_their_mean_size": 51.5}, "RPBE against r²SCAN": {"on_each_member's_sign": {"agree": 3, "disagree": 0, "too_close_to_tell": 1}, "on_each_pair's_order": {"agree": 6, "disagree": 0}, "mean_difference": 0.0791, "mean_absolute_difference_as_percent_of_the_mean_size": 23.7, "mean_absolute_difference_in_changes_between_members_as_percent_of_their_mean_size": 17.3}, "PBEsol+SOC against r²SCAN": {"on_each_member's_sign": {"agree": 1, "disagree": 0, "too_close_to_tell": 1}, "on_each_pair's_order": {"agree": 1, "disagree": 0}, "mean_difference": 0.223, "mean_absolute_difference_as_percent_of_the_mean_size": 52.2, "mean_absolute_difference_in_changes_between_members_as_percent_of_their_mean_size": 52.2}}}, {"quantity": "the excess energy over the bulk and any surplus element, for the nominal surface, in J/m²", "methods_and_checks": [{"for": ["0.42 nm, of AlNb3", "0.59 nm, of Al2Nb6"], "about": "Plane-wave DFT in VASP, for perfect, free-standing cuts through the crystal, relaxed in r²SCAN in their shortest repeat, and scaled to each other method's lattice. PBEsol+SOC has spin–orbit coupling. Sizes are nominal. The ballistic conductance counts the open channels at 300 K, and isn't a resistivity. It hasn't been checked against measurements."}, {"for": ["0.83 nm, of Al4Nb12", "1.02 nm, of Al6Nb18"], "about": "Plane-wave DFT in VASP, for perfect, free-standing cuts through the crystal, relaxed in r²SCAN in their shortest repeat, and scaled to each other method's lattice. Sizes are nominal. The ballistic conductance counts the open channels at 300 K, and isn't a resistivity. It hasn't been checked against measurements."}], "members": [{"member": "0.42 nm, of AlNb3", "note": "In r²SCAN, PBEsol, RPBE and PBEsol+SOC it has a gap, so only thermal carriers conduct, and their number is very unsure, as these functionals usually underestimate gaps. The work function is then counted from within that gap. In r²SCAN two starts ended in different states of the spins. ", "r²SCAN": 2.6, "PBEsol": 2.71, "RPBE": 2.24}, {"member": "0.59 nm, of Al2Nb6", "note": "It has moments in r²SCAN, unlike the bulk in these runs. r²SCAN tends to overestimate a metal's moments, so they may be too large or spurious. The methods differ by over half on the largest moment, which is part of their spread. PBEsol's state has some spin, which PBEsol+SOC leaves out, so their difference needn't have the size, or even the sign, of spin–orbit coupling's own effect. In r²SCAN two starts ended in different states of the spins. ", "r²SCAN": 2.36, "PBEsol": 2.48, "RPBE": 2.04}, {"member": "0.83 nm, of Al4Nb12", "note": "In RPBE the structure from r²SCAN's first relaxation is over 10 meV lower than this one, and has a conductance that differs by over a tenth. So any agreement between the methods rests on this structure. It has moments in r²SCAN, unlike the bulk in these runs. r²SCAN tends to overestimate a metal's moments, so they may be too large or spurious. In r²SCAN two starts ended in different states of the spins, and this is the lowest that we found. In r²SCAN, PBEsol and RPBE the conductance changes by over half within 0.1 eV of the chemical potential, so a small error in the levels would move it much.", "r²SCAN": 2.39, "PBEsol": 2.52, "RPBE": 2.1}, {"member": "1.02 nm, of Al6Nb18", "note": "It has moments in r²SCAN, unlike the bulk in these runs. r²SCAN tends to overestimate a metal's moments, so they may be too large or spurious.", "r²SCAN": 2.42, "PBEsol": 2.56, "RPBE": 2.12}], "agreement": {"margin": 0.03, "all methods": {"on_each_member's_sign": {"agree": 4, "disagree": 0}, "on_each_pair's_order": {"agree": 4, "disagree": 0, "too_close_to_tell": 2}}, "PBEsol against r²SCAN": {"on_each_member's_sign": {"agree": 4, "disagree": 0}, "on_each_pair's_order": {"agree": 4, "disagree": 0, "too_close_to_tell": 2}, "mean_difference": 0.125, "mean_absolute_difference_as_percent_of_the_mean_size": 5.1, "mean_absolute_difference_in_changes_between_members_as_percent_of_their_mean_size": 13.3}, "RPBE against r²SCAN": {"on_each_member's_sign": {"agree": 4, "disagree": 0}, "on_each_pair's_order": {"agree": 4, "disagree": 0, "too_close_to_tell": 2}, "mean_difference": -0.317, "mean_absolute_difference_as_percent_of_the_mean_size": 13.0, "mean_absolute_difference_in_changes_between_members_as_percent_of_their_mean_size": 30.7}}}]}